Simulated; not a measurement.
{"formula": "Rb2Zn2Si8O19", "space_group": "C2", "property": "Bader charges", "method": {"name": "r²SCAN, with Bader's analysis of the density", "program": "our DFT code", "known_error": "In our tests on over 100 crystals, our DFT code's and VASP's mean charges of an element differed by 0.01 e in the median, and by about 0.3 e at most, in perchlorates, where our DFT code's match a calculation with all the electrons."}, "notes": ["Sites are numbered by element in the order of the structure's list, and are given only where an element's atoms differ by 0.05 e or more.", "A Bader charge is not an oxidation state: in a salt it's usually smaller, and in an alloy it also counts how the atoms share the space.", "Our own script averages the atoms' charges, and gives any maximum of the density on a bond between two like atoms of a non-metal or metalloid to those atoms.", "The remaining notes are on the crystal's structure and ground state.", "The gap in r²SCAN is typically 20 to 30% too narrow, by our tests."], "structure": {"cell": {"a": 13.892, "b": 5.143, "c": 12.504, "beta": 107.36}, "sites": [["Rb", "4c", 0.129, 0, 0.1509], ["Zn", "4c", 0.2008, 0.0213, 0.911], ["Si", "4c", 0.0003, 0.6659, 0.3329], ["Si", "4c", 0.0736, 0.5178, 0.9239], ["Si", "4c", 0.1275, 0.1746, 0.43], ["Si", "4c", 0.2008, 0.9201, 0.6572], ["O", "2a", 0, 0.6019, 0], ["O", "4c", 0.0142, 0.6359, 0.7996], ["O", "4c", 0.0432, 0.3994, 0.3967], ["O", "4c", 0.0803, 0.9001, 0.3753], ["O", "4c", 0.0856, 0.2101, 0.9231], ["O", "4c", 0.1036, 0.7323, 0.6424], ["O", "4c", 0.1691, 0.1512, 0.5643], ["O", "4c", 0.1811, 0.6697, 0.9686], ["O", "4c", 0.2166, 0.2371, 0.3761], ["O", "4c", 0.246, 0.0247, 0.7815]], "relaxed_in": "r²SCAN", "starting_structure": "a guess, made by putting other elements into another crystal's structure, and relaxing or resizing it with learned potentials"}, "values": {"mean_charges_e": {"Rb": 0.89, "Zn": 1.36, "Si": 3.35, "O": -1.65}, "charges_of_unlike_sites_e": {"O1": -1.69, "O2": -1.7, "O3": -1.68, "O4": -1.69, "O5": -1.56, "O6": -1.69, "O7": -1.68, "O8": -1.54, "O9": -1.69, "O10": -1.56}, "mean_basin_volumes_Å3": {"Rb": 24.9, "Zn": 10.9, "Si": 2.7, "O": 17.5}}, "ground_state": {"method": "r²SCAN", "program": "our DFT code", "energy_above_hull_meV_per_atom": 1, "magnetic_order": "none"}, "run_times": {"this_property": ["Our DFT code, r²SCAN single point with Bader charges (31 atoms, 98 k-points): 18 s on 16 vCPUs (AMD EPYC)."]}}